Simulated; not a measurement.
{"formula": "BaPtInSn2", "space_group": "Imm2", "property": "Bader charges", "method": {"name": "r²SCAN, with Bader's analysis of the density", "program": "our DFT code", "known_error": "In our tests on over 100 crystals, our DFT code's and VASP's mean charges of an element differed by 0.01 e in the median, and by about 0.3 e at most, in perchlorates, where our DFT code's match a calculation with all the electrons."}, "notes": ["Sites are numbered by element in the order of the structure's list, and are given only where an element's atoms differ by 0.05 e or more.", "A Bader charge is not an oxidation state: in a salt it's usually smaller, and in an alloy it also counts how the atoms share the space.", "Our own script averages the atoms' charges, and gives any maximum of the density on a bond between two like atoms of a non-metal or metalloid to those atoms.", "Electrons between the atoms, as in an electride, count as an atom's unless the density has a maximum there.", "The values leave out spin–orbit coupling."], "values": {"mean_charges_e": {"Ba": 1.26, "Pt": -1.34, "In": 0.25, "Sn": -0.09}, "charges_of_unlike_sites_e": {"Sn1": -0.31, "Sn2": 0.13}, "mean_basin_volumes_Å3": {"Ba": 27.4, "Pt": 28.5, "In": 23.9, "Sn": 27.9}}, "structure": {"cell": {"a": 4.819, "b": 4.938, "c": 11.388}, "sites": [["Ba", "2a", 0, 0, 0], ["Pt", "2a", 0, 0, 0.352], ["In", "2b", 0, 0.5, 0.2525], ["Sn", "2a", 0, 0, 0.5836], ["Sn", "2b", 0, 0.5, 0.7499]], "relaxed_in": "r²SCAN", "starting_structure": "a guess, made by putting other elements into another crystal's structure, and relaxing or resizing it with learned potentials"}, "ground_state": {"method": "r²SCAN", "program": "our DFT code", "energy_above_hull_meV_per_atom": 1, "magnetic_order": "none"}, "run_times": {"this_property": ["Our DFT code, r²SCAN single point with Bader charges (5 atoms, 600 k-points): 51 s on 4 vCPUs (Intel Xeon)."]}}